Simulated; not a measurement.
{"material": "P-1 Mg₂V₂O₇(001) on Fm-3m MnS(100)", "family": "junctions of semiconductors and insulators", "design": {"substrate": "MnS", "film": "Mg2V2O7", "fit": 1}, "method": "One abrupt interface between two stoichiometric slabs in vacuum, at 0 K, with the film strained to the substrate. Indices are on the axes of each space group's standard setting. Each crystal was relaxed beforehand in r²SCAN+rVV10 in VASP. The learned potential PET-MAD ranked its faces and endings, and with D3 chose the arrangement, and but for magnetic metals and some other magnets set the film's thinning and inner displacements and each slab's far face, which DFT holds as they are. r²SCAN+rVV10 in our DFT code (PAW, 480 eV, dipole correction) relaxed up to 6 Å on each side of the interface, and the same atoms of each slab alone, for up to three pairs of endings. The values are those of the pair with the highest work of separation less the cost of its two cuts, which is the potential's less what the bare slabs gain in DFT. Band edges are those of the unstrained bulk crystals in HSE06, plus any spin–orbit shift from r²SCAN in VASP, lined up by the atoms' potentials in each slab's middle, and followed to the interface along any field there.", "check_against_measurements": {"summary": "The valence offsets were compared with published measurements on 103 pairs, whatever face was measured, and the conduction offsets on 40, many of them derived from measured gaps. They were 0.91 and 0.93 eV off (root mean square). Half of the valence offsets were within 0.38 eV, but 19 missed by over 1 eV, and the worst by 3.9 eV. Sorted afterwards, those with a face that is said to be made neutral by a partly filled plane, or with a warning of a field, did no better than predicting no change, and those with a gap of over 6 eV were about 1.2 eV off. The work and the dipole are unchecked. About a fifth of the library was added after this comparison: most of its magnets, ordered alloys and semimetals, every crystal of over 24 atoms, and those with Pr, Nd or a noble gas.", "properties": {"valence offset": {"bar": "missed, with a mean error in a change of 0.92 eV, against a bar of 0.35 and 1.76 for predicting no change", "least_change_taken_as_resolved": "0.95 eV"}, "conduction offset": {"bar": "missed, with a mean error in a change of 0.70 eV, against a bar of 0.35 and 1.42 for predicting no change", "least_change_taken_as_resolved": "0.95 eV"}}}, "known_limit": "Our DFT code often warns that a k-mesh, which is shifted off Γ, lacks the crystal's symmetry. For 107 bulk crystals with that warning, the HSE06 gaps were within 0.1 eV of VASP's. Its effect on the slabs is untested.", "warnings": ["HSE06 can miss a magnet's gap by over 1 eV. It makes those of iron(III)'s and chromium(III)'s oxides too wide, and those of manganese(II)'s compounds too narrow.", "Nothing tests how far the two crystals would react in time, or whether this interface could be grown. Other faces, endings or oxygen contents can give very different values."], "caution": "Some of these results are doubtful; see the notes after them.", "substrate": {"formula": "MnS", "space_group": "Fm-3m", "lattice_lengths_A": [5.145, 5.145, 5.145], "face": "(100)", "cells_in_the_ending": 1, "outer_planes_before_relaxing": "Mn₂S₂, Mn₂S₂ at 2.6 Å", "on_the_relaxed_bare_face": "each element's outermost atom lies at a depth of 0.0 Å for S and 0.2 Å for Mn", "space_group_note": "The group is that without the spins. The cell was relaxed in a magnetic order of lower symmetry.", "hse06_gap_eV": 2.82, "r2scan_rvv10_gap_without_spin_orbit_coupling_eV": 1.64, "spin_orbit_coupling_included": false, "bare_ionisation_energy_eV": 5.32, "bare_electron_affinity_eV": 2.5}, "film": {"formula": "Mg2V2O7", "space_group": "P-1", "lattice_lengths_A": [4.923, 5.367, 10.513], "face": "(001)", "cells_in_the_ending": 1, "outer_planes_before_relaxing": "O₂, Mg at 0.4 Å, V at 0.9 Å, O₂ at 1.8 Å", "on_the_relaxed_bare_face": "each element's outermost atom lies at a depth of 0.0 Å for O, 0.7 Å for Mg and 1.0 Å for V", "note": "The lattice lengths are the unstrained crystal's, and the bare levels the strained film's.", "hse06_gap_eV": 4.22, "r2scan_rvv10_gap_without_spin_orbit_coupling_eV": 3.02, "spin_orbit_coupling_included": false, "bare_ionisation_energy_eV": 8.44, "bare_electron_affinity_eV": 4.22}, "fit": "3 cells of Mg₂V₂O₇(001) on 3 of MnS(100), with [1-10] along [01-3], in 79.4 Å² and 216 atoms; the film is strained by +4.2% and −2.8% in the plane and −0.5% along its normal", "values": {"valence_offset_eV": -3.25, "conduction_offset_eV": -1.85, "work_of_separation_J_per_m2": 0.48, "shortest_distance_across_A": 2.08, "interface_dipole_eV": -0.13, "alignment": "staggered (type II), with the lower conduction edge in Mg₂V₂O₇ and the higher valence edge in MnS"}, "standard_errors": {"valence_offset_eV": 0.2, "conduction_offset_eV": 0.2, "interface_dipole_eV": 0.2}, "definitions": {"valence_offset_eV": "The film's valence edge less the substrate's.", "conduction_offset_eV": "The film's conduction edge less the substrate's.", "work_of_separation_J_per_m2": "The energy to part the interface into two relaxed slabs, with the film still strained.", "shortest_distance_across_A": "The shortest distance between an atom of the substrate and one of the film.", "interface_dipole_eV": "How far joining raises the film's levels against the substrate's, from where a common vacuum level puts them.", "standard_errors": "Rough allowances for tied endings, a field in a slab, charge in r²SCAN's bands or a semimetal's gap on the k-mesh. They aren't statistical, and leave out the method's own error."}, "search": ["the learned potential PET-MAD, with D3's dispersion, relaxed 32 placings, and has a work of separation of 0.62 J/m² for this one", "MnS ends, before relaxing and in one cell of its face, in Mn₂S₂, Mn₂S₂ at 2.6 Å", "Mg₂V₂O₇ ends, before relaxing and in one cell of its face, in O₂, Mg at 0.4 Å, V at 0.9 Å, O₂ at 1.8 Å", "the potential has no spin, and was given Mg in place of Mn"], "other_endings": [], "bonding": "shortest distance across 2.08 Å (O–Mn, the film's atom first); contacts within 1.17 times their covalent radii and 0.7 Å of both atoms' shortest: O–Mn 6.3 per nm² at 2.08–2.34 Å, Mg–S 1.3 per nm² at 2.49 Å", "magnetism": ["bulk MnS is antiferromagnetic, with 4.3 µB on Mn, which came lowest from 3 collinear starts in VASP's r²SCAN before it was relaxed, by 76 meV for each magnetic atom; longer and non-collinear orders weren't tried, and the real crystal's may differ", "in our DFT code's spheres, which differ from VASP's, its magnetic atoms nearest the interface have 3.9 to 4.2 µB on Mn, against 4.3 µB on Mn at the bare face; inside the slab they have 4.2 to 4.3 µB on Mn", "MnS's cells are counted as magnetic ones, and its slab's moments needn't cancel", "with spins started as in the bulk, the joined cell has 0.3 µB, and its parts 0.0"], "moments_of_the_structures_atoms_bohr_magnetons": [4.29, 0.03, -4.29, -0.03, 4.3, -0.01, -4.3, 0.01, 4.29, 0.0, -4.28, -0.0, 4.28, 0.0, -4.28, 0.0, 4.29, 0.0, -4.29, 0.01, 4.28, -0.0, -4.17, 0.0, 4.07, -0.01, -4.06, 0.02, 4.29, 0.03, -4.29, -0.03, 4.3, -0.01, -4.3, 0.01, 4.29, 0.0, -4.28, -0.0, 4.28, -0.0, -4.28, 0.0, 4.24, 0.0, -4.28, 0.0, 4.27, -0.01, -4.26, -0.01, 4.04, -0.02, -4.17, 0.01, 4.29, 0.03, -4.29, -0.03, 4.3, -0.01, -4.3, 0.01, 4.29, 0.0, -4.28, -0.0, 4.28, -0.0, -4.28, 0.0, 4.28, -0.0, -4.27, 0.01, 4.26, 0.0, -4.24, 0.0, 3.94, -0.02, -4.19, 0.03, -0.0, -0.0, 0.0, 0.0, -0.0, 0.0, -0.0, 0.0, 0.0, -0.0, -0.0, 0.0, 0.0, 0.0, 0.0, -0.0, -0.0, -0.0, 0.01, 0.0, -0.0, -0.0, -0.0, -0.0, 0.0, 0.04, -0.0, -0.0, -0.0, 0.01, 0.0, -0.0, 0.0, 0.0, 0.0, 0.0, -0.0, 0.0, -0.0, 0.0, -0.07, 0.0, 0.0, -0.0, -0.0, -0.0, -0.0, 0.0, -0.0, 0.0, -0.0, 0.0, 0.0, -0.0, -0.0, 0.0, 0.0, 0.0, 0.0, -0.0, -0.0, -0.0, 0.01, 0.0, -0.0, -0.0, -0.0, -0.0, 0.0, 0.03, -0.0, -0.0, -0.0, 0.01, 0.0, 0.0, 0.0, 0.0, 0.0, 0.0, 0.0, 0.0, -0.0, -0.0, 0.03, 0.0, 0.0, 0.0, -0.0, -0.0, -0.0, 0.0, -0.0, 0.0, -0.0, 0.0, 0.0, -0.0, -0.0, 0.0, 0.0, -0.0, 0.0, -0.0, -0.0, -0.0, 0.01, 0.0, -0.0, -0.0, -0.0, -0.0, 0.0, 0.03, -0.0, -0.0, -0.0, 0.01, 0.0, -0.0, 0.0, 0.0, -0.0, 0.0, 0.0, -0.0, 0.0, 0.0, 0.11, 0.0, -0.0, -0.0], "structure": {"cell_A": [[3.646, 7.261, 0.0], [-7.292, 7.261, 0.0], [0.0, 0.0, 50.4]], "symbols": "Mn S Mn S Mn S Mn S Mn S Mn S Mn S Mn S Mn S Mn S Mn S Mn S Mn S Mn S Mn S Mn S Mn S Mn S Mn S Mn S Mn S Mn S Mn S Mn S Mn S Mn S Mn S Mn S Mn S Mn S Mn S Mn S Mn S Mn S Mn S Mn S Mn S Mn S Mn S Mn S Mn S Mn S O O Mg V O O O V Mg O O O O Mg V O O O V Mg O O O O Mg V O O O V Mg O O O O Mg V O O O V Mg O O O O Mg V O O O V Mg O O O O Mg V O O O V Mg O O O O Mg V O O O V Mg O O O O Mg V O O O V Mg O O O O Mg V O O O V Mg O O O O Mg V O O O V Mg O O O O Mg V O O O V Mg O O O O Mg V O O O V Mg O O", "substrate_atoms": 84, "positions_from_the_learned_potential_A": [[-3.65, 10.83, 6.87], [-1.82, 12.64, 6.68], [-3.65, 14.46, 6.87], [-1.82, 9.01, 6.68], [-1.82, 12.64, 9.3], [-3.65, 14.46, 9.38], [-1.82, 9.02, 9.3], [-3.65, 10.83, 9.39], [-3.65, 14.46, 11.96], [-1.82, 9.01, 11.96], [-3.65, 10.83, 11.96], [-1.82, 12.64, 11.96], [-1.82, 9.03, 14.53], [-3.65, 10.84, 14.53], [-1.82, 12.66, 14.53], [-3.65, 14.48, 14.53], [-3.65, 10.86, 17.1], [-1.82, 12.68, 17.1], [-3.65, 14.49, 17.1], [-1.82, 9.05, 17.1], [-5.46, 5.44, 19.77], [-3.65, 14.49, 19.73], [-1.82, 9.06, 19.68], [-3.64, 10.91, 19.7], [-3.49, 7.23, 22.27], [-1.82, 9.05, 22.14], [-3.59, 10.88, 22.34], [-5.44, 5.56, 22.43], [-0.0, 3.57, 6.87], [1.82, 5.38, 6.68], [-0.0, 7.2, 6.87], [-5.47, 9.01, 6.68], [1.82, 5.38, 9.3], [-0.0, 7.2, 9.38], [-5.47, 9.02, 9.3], [-0.0, 3.57, 9.39], [0.0, 7.2, 11.96], [-5.47, 9.01, 11.96], [0.0, 3.57, 11.96], [1.82, 5.38, 11.96], [-5.47, 9.03, 14.53], [0.0, 3.58, 14.53], [1.82, 5.4, 14.53], [0.0, 7.21, 14.53], [0.0, 3.6, 17.1], [1.82, 5.41, 17.1], [-0.0, 7.23, 17.1], [-5.47, 9.05, 17.1], [1.84, 5.42, 19.72], [0.0, 7.18, 19.68], [-5.43, 9.04, 19.76], [0.02, 3.59, 19.63], [0.01, 0.1, 22.41], [-5.39, 9.11, 22.27], [-0.03, 3.52, 22.11], [1.78, 5.41, 22.42], [-0.0, 10.83, 6.87], [-1.82, 5.38, 6.68], [-3.65, 7.2, 6.87], [1.82, 9.01, 6.68], [-1.82, 5.38, 9.3], [-3.65, 7.2, 9.38], [1.82, 9.02, 9.3], [-0.0, 10.83, 9.39], [-3.65, 7.2, 11.96], [1.82, 9.01, 11.96], [0.0, 10.83, 11.96], [-1.82, 5.38, 11.96], [1.82, 9.03, 14.53], [-0.0, 10.84, 14.53], [-1.82, 5.4, 14.53], [-3.65, 7.21, 14.53], [-0.0, 10.86, 17.1], [-1.82, 5.41, 17.1], [-3.65, 7.23, 17.1], [1.82, 9.05, 17.1], [-1.84, 5.39, 19.74], [-3.64, 7.22, 19.67], [1.79, 9.04, 19.74], [-0.02, 10.87, 19.67], [-0.06, 7.2, 22.29], [1.77, 9.05, 22.23], [-0.09, 10.85, 22.43], [-1.82, 5.27, 22.28], [-2.31, 11.98, 43.72], [-3.35, 3.78, 43.42], [-3.9, 12.98, 43.04], [-1.23, 11.17, 42.74], [-1.83, 9.66, 42.13], [-4.28, 11.58, 41.77], [-1.17, 11.97, 41.12], [-3.76, 6.02, 40.48], [-1.75, 10.18, 39.95], [-4.67, 7.21, 39.66], [-3.71, 10.26, 39.53], [-3.36, 13.3, 38.64], [-1.17, 11.59, 38.48], [-2.9, 3.78, 38.25], [-2.16, 12.68, 37.62], [-4.84, 6.8, 36.93], [-2.82, 11.88, 36.35], [-3.95, 9.1, 36.26], [0.32, 10.12, 35.4], [-3.14, 10.47, 34.99], [-1.17, 10.31, 34.71], [-3.69, 6.46, 34.44], [-3.79, 8.89, 33.72], [-2.65, 12.31, 33.44], [-4.33, 4.89, 33.16], [-4.15, 12.5, 32.76], [-3.52, 6.26, 31.9], [-1.01, 10.73, 31.81], [-2.64, 8.55, 31.23], [-1.67, 9.93, 30.54], [-3.36, 6.74, 29.92], [-2.58, 11.07, 29.63], [-5.33, 6.89, 29.51], [-3.66, 5.17, 28.45], [-4.01, 13.02, 28.43], [-2.02, 12.51, 28.25], [-3.83, 9.16, 27.57], [-2.73, 10.37, 26.83], [-0.02, 10.29, 26.87], [-1.88, 12.74, 26.09], [-2.24, 11.21, 25.38], [-5.1, 7.05, 24.94], [-3.65, 11.22, 24.43], [-0.96, 10.54, 24.48], [0.13, 2.3, 43.72], [-4.57, 8.62, 43.42], [-1.47, 3.3, 43.04], [-6.09, 8.75, 42.74], [-6.69, 7.24, 42.13], [-1.85, 1.89, 41.77], [-6.03, 9.55, 41.12], [-4.98, 10.86, 40.48], [-6.61, 7.76, 39.95], [1.4, 4.79, 39.66], [2.36, 7.84, 39.53], [-0.93, 3.62, 38.64], [-6.03, 9.17, 38.48], [-4.11, 8.62, 38.25], [0.27, 3.0, 37.62], [1.23, 4.38, 36.93], [-0.39, 2.2, 36.35], [2.12, 6.68, 36.26], [-4.54, 7.7, 35.4], [-0.71, 0.79, 34.99], [-6.03, 7.89, 34.71], [-4.9, 11.3, 34.44], [2.29, 6.47, 33.72], [-0.22, 2.63, 33.44], [-5.55, 9.73, 33.16], [-1.72, 2.82, 32.76], [-4.73, 11.1, 31.9], [-5.87, 8.31, 31.81], [-3.86, 13.4, 31.23], [-6.53, 7.51, 30.54], [-4.58, 11.58, 29.92], [-0.24, 1.37, 29.73], [0.77, 4.45, 29.55], [-4.98, 10.0, 28.51], [-1.54, 3.34, 28.42], [0.35, 2.73, 28.43], [2.44, 6.92, 27.52], [-0.11, 1.08, 27.11], [-4.63, 8.29, 26.43], [0.62, 3.21, 25.28], [-0.2, 1.73, 25.42], [1.81, 4.71, 24.79], [-1.8, 1.95, 25.2], [-6.91, 7.72, 24.43], [-1.09, 7.14, 43.72], [1.51, 6.2, 43.42], [-2.68, 8.14, 43.04], [-0.01, 6.33, 42.74], [-0.61, 4.82, 42.13], [-3.06, 6.73, 41.77], [0.04, 7.13, 41.12], [1.1, 8.44, 40.48], [-0.53, 5.34, 39.95], [0.19, 9.63, 39.66], [-2.5, 5.41, 39.53], [-2.14, 8.46, 38.64], [0.05, 6.75, 38.48], [1.97, 6.2, 38.25], [-0.94, 7.84, 37.62], [0.02, 9.22, 36.93], [-1.6, 7.04, 36.35], [-2.74, 4.26, 36.26], [1.53, 5.27, 35.4], [-1.93, 5.63, 34.99], [0.04, 5.47, 34.71], [1.17, 8.88, 34.44], [-2.57, 4.05, 33.72], [-1.44, 7.47, 33.44], [0.53, 7.31, 33.16], [-2.93, 7.66, 32.76], [1.34, 8.68, 31.9], [0.2, 5.89, 31.81], [-1.43, 3.71, 31.23], [-0.46, 5.09, 30.54], [1.5, 9.16, 29.92], [-1.37, 6.22, 29.63], [-0.43, 9.29, 29.57], [1.12, 7.54, 28.39], [-2.9, 8.18, 28.6], [-0.9, 7.74, 28.38], [-2.68, 4.19, 27.46], [-1.89, 5.14, 26.12], [1.88, 6.14, 26.16], [-1.42, 7.82, 26.44], [-1.75, 6.67, 25.22], [-0.07, 8.94, 25.32], [-3.18, 7.07, 24.4], [-0.37, 7.08, 24.3]], "relaxed_positions_A": [[-3.65, 10.83, 6.87], [-1.82, 12.64, 6.68], [-3.65, 14.46, 6.87], [-1.82, 9.01, 6.68], [-1.82, 12.64, 9.3], [-3.65, 14.46, 9.38], [-1.82, 9.02, 9.3], [-3.65, 10.83, 9.39], [-3.65, 14.46, 11.96], [-1.82, 9.01, 11.96], [-3.65, 10.83, 11.96], [-1.82, 12.64, 11.96], [-1.82, 9.03, 14.53], [-3.65, 10.84, 14.53], [-1.82, 12.66, 14.53], [-3.65, 14.48, 14.53], [-3.65, 10.86, 17.1], [-1.82, 12.68, 17.1], [-3.65, 14.49, 17.1], [-1.82, 9.05, 17.1], [-5.47, 5.45, 19.75], [-3.65, 14.49, 19.73], [-1.82, 9.06, 19.65], [-3.64, 10.92, 19.7], [-3.51, 7.24, 22.21], [-1.84, 9.05, 22.09], [-3.6, 10.9, 22.27], [-5.43, 5.57, 22.43], [-0.0, 3.57, 6.87], [1.82, 5.38, 6.68], [-0.0, 7.2, 6.87], [-5.47, 9.01, 6.68], [1.82, 5.38, 9.3], [-0.0, 7.2, 9.38], [-5.47, 9.02, 9.3], [-0.0, 3.57, 9.39], [0.0, 7.2, 11.96], [-5.47, 9.01, 11.96], [0.0, 3.57, 11.96], [1.82, 5.38, 11.96], [-5.47, 9.03, 14.53], [0.0, 3.58, 14.53], [1.82, 5.4, 14.53], [0.0, 7.21, 14.53], [0.0, 3.6, 17.1], [1.82, 5.41, 17.1], [0.0, 7.23, 17.1], [-5.47, 9.05, 17.1], [1.84, 5.42, 19.7], [-0.0, 7.18, 19.68], [-5.43, 9.02, 19.73], [0.03, 3.59, 19.61], [0.01, 0.12, 22.35], [-5.4, 9.13, 22.24], [-0.04, 3.55, 22.04], [1.76, 5.42, 22.41], [-0.0, 10.83, 6.87], [-1.82, 5.38, 6.68], [-3.65, 7.2, 6.87], [1.82, 9.01, 6.68], [-1.82, 5.38, 9.3], [-3.65, 7.2, 9.38], [1.82, 9.02, 9.3], [-0.0, 10.83, 9.39], [-3.65, 7.2, 11.96], [1.82, 9.01, 11.96], [0.0, 10.83, 11.96], [-1.82, 5.38, 11.96], [1.82, 9.03, 14.53], [0.0, 10.84, 14.53], [-1.82, 5.4, 14.53], [-3.65, 7.21, 14.53], [0.0, 10.86, 17.1], [-1.82, 5.41, 17.1], [-3.65, 7.23, 17.1], [1.82, 9.05, 17.1], [-1.83, 5.37, 19.73], [-3.63, 7.21, 19.66], [1.78, 9.03, 19.71], [-0.03, 10.87, 19.67], [-0.04, 7.22, 22.23], [1.78, 9.06, 22.2], [-0.1, 10.88, 22.35], [-1.83, 5.26, 22.26], [-2.31, 11.97, 43.71], [-3.35, 3.78, 43.41], [-3.9, 12.98, 43.03], [-1.23, 11.16, 42.73], [-1.83, 9.66, 42.12], [-4.28, 11.57, 41.76], [-1.17, 11.96, 41.11], [-3.76, 6.02, 40.47], [-1.75, 10.17, 39.94], [-4.67, 7.21, 39.65], [-3.71, 10.25, 39.52], [-3.36, 13.3, 38.63], [-1.17, 11.59, 38.47], [-2.9, 3.78, 38.24], [-2.16, 12.68, 37.61], [-4.84, 6.8, 36.92], [-2.82, 11.88, 36.34], [-3.95, 9.09, 36.25], [0.32, 10.11, 35.39], [-3.14, 10.47, 34.98], [-1.17, 10.31, 34.7], [-3.69, 6.46, 34.43], [-3.79, 8.89, 33.71], [-2.66, 12.3, 33.43], [-4.33, 4.89, 33.15], [-4.15, 12.5, 32.75], [-3.52, 6.25, 31.89], [-1.01, 10.73, 31.8], [-2.64, 8.55, 31.22], [-1.67, 9.93, 30.53], [-3.36, 6.74, 29.91], [-2.58, 11.07, 29.63], [-5.33, 6.88, 29.51], [-3.67, 5.17, 28.46], [-4.01, 13.02, 28.44], [-2.03, 12.5, 28.22], [-3.83, 9.16, 27.58], [-2.75, 10.38, 26.84], [-0.01, 10.28, 26.87], [-1.88, 12.75, 26.09], [-2.25, 11.22, 25.38], [-5.08, 7.04, 24.94], [-3.66, 11.23, 24.43], [-1.0, 10.51, 24.48], [0.13, 2.29, 43.71], [-4.57, 8.62, 43.41], [-1.47, 3.3, 43.03], [-6.09, 8.74, 42.73], [-6.69, 7.24, 42.12], [-1.85, 1.89, 41.76], [-6.03, 9.54, 41.11], [-4.98, 10.86, 40.47], [-6.61, 7.75, 39.94], [1.4, 4.79, 39.65], [2.36, 7.83, 39.52], [-0.93, 3.62, 38.63], [-6.03, 9.17, 38.47], [-4.11, 8.62, 38.24], [0.27, 3.0, 37.61], [1.23, 4.38, 36.92], [-0.39, 2.2, 36.34], [2.12, 6.67, 36.25], [-4.54, 7.69, 35.39], [-0.71, 0.78, 34.98], [-6.03, 7.89, 34.7], [-4.9, 11.3, 34.43], [2.29, 6.47, 33.71], [-0.22, 2.62, 33.43], [-5.55, 9.73, 33.15], [-1.72, 2.82, 32.75], [-4.73, 11.09, 31.89], [-5.87, 8.31, 31.8], [-3.86, 13.39, 31.22], [-6.53, 7.51, 30.53], [-4.58, 11.58, 29.91], [-0.23, 1.36, 29.73], [0.77, 4.44, 29.55], [-4.98, 9.99, 28.52], [-1.54, 3.34, 28.44], [0.35, 2.74, 28.39], [2.43, 6.91, 27.53], [-0.13, 1.06, 27.11], [-4.63, 8.29, 26.43], [0.66, 3.21, 25.42], [-0.19, 1.74, 25.43], [1.79, 4.71, 24.79], [-1.79, 1.96, 25.16], [-6.88, 7.74, 24.43], [-1.09, 7.13, 43.71], [1.51, 6.2, 43.41], [-2.68, 8.14, 43.03], [-0.01, 6.32, 42.73], [-0.61, 4.82, 42.12], [-3.06, 6.73, 41.76], [0.04, 7.12, 41.11], [1.1, 8.44, 40.47], [-0.53, 5.33, 39.94], [0.19, 9.63, 39.65], [-2.5, 5.41, 39.52], [-2.14, 8.46, 38.63], [0.05, 6.75, 38.47], [1.97, 6.2, 38.24], [-0.94, 7.84, 37.61], [0.02, 9.22, 36.92], [-1.6, 7.04, 36.34], [-2.74, 4.25, 36.25], [1.53, 5.27, 35.39], [-1.93, 5.62, 34.98], [0.04, 5.47, 34.7], [1.17, 8.88, 34.43], [-2.57, 4.05, 33.71], [-1.44, 7.46, 33.43], [0.53, 7.31, 33.15], [-2.93, 7.66, 32.75], [1.34, 8.67, 31.89], [0.2, 5.89, 31.8], [-1.43, 3.71, 31.22], [-0.46, 5.09, 30.53], [1.5, 9.16, 29.91], [-1.37, 6.22, 29.62], [-0.43, 9.28, 29.58], [1.11, 7.53, 28.4], [-2.89, 8.18, 28.61], [-0.91, 7.74, 28.37], [-2.68, 4.19, 27.47], [-1.88, 5.13, 26.15], [1.88, 6.15, 26.16], [-1.39, 7.84, 26.44], [-1.73, 6.67, 25.24], [-0.05, 8.95, 25.31], [-3.16, 7.07, 24.41], [-0.37, 7.09, 24.29]], "largest_force_eV_per_A": 0.071}, "notes_on_the_results": {"warnings": ["In r²SCAN's narrower gaps the two crystals' bands overlap, so charge that passes between them may make the offsets too small.", "The joined cell has rearranged, moving an atom of O in Mg₂V₂O₇ by 1.6 Å, and another search could end elsewhere.", "In the joined cell, through much of the slab of Mg₂V₂O₇, some distances between neighbours have changed by about 0.3 Å beyond any strain, so it may no longer have the structure that is named."]}, "run_times": ["structure search with the learned potential PET-MAD and D3 (216 atoms): 806 s on 16 vCPUs (AMD EPYC).", "r²SCAN+rVV10 potentials and edges of a bulk crystal in our DFT code, 2 runs (4 to 22 atoms): 8 s each on 16 vCPUs (AMD EPYC).", "HSE06 band edges of a bulk crystal in our DFT code, 2 runs (4 to 22 atoms): 10 to 21 s each on 16 vCPUs (Intel Xeon).", "r²SCAN+rVV10 relaxation of a slab in our DFT code, 3 runs (84 to 216 atoms): 84 to 2,183 s each on 16 vCPUs (Intel Xeon).", "r²SCAN+rVV10 single point of a slab in our DFT code (216 atoms): 478 s on 60 vCPUs (Intel Xeon).", "r²SCAN+rVV10 single point of a slab in our DFT code, 2 runs (84 to 132 atoms): 33 to 152 s each on 16 vCPUs (AMD EPYC, Intel Xeon)."]}